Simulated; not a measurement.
{"property": "local vibrational modes of a defect", "host": "monoclinic ZrO₂", "formula": "ZrO2", "defect": "Si on a site of Zr paired with an interstitial H", "symbol": "Si_Zr–H_i", "charge": "+1", "space_group_of_the_host": "P2_1/c", "series": ["Local modes of an interstitial H paired with another defect, in monoclinic ZrO₂", "Local modes of Si_Zr–H_i in monoclinic ZrO₂, by charge", "Local modes of Si_Zr–H_i(+1) across hosts"], "method": "Every value is calculated by DFT, and not measured, in the plane-wave PAW program VASP 6.6.1, and is in the meta-GGA r²SCAN unless it's under another method's name. The cell has 72 sites, on the lattice of r²SCAN in our DFT code, with one mean-value k-point, a cutoff of 500 eV and the PAW files H_GW, O_GW_new, Si and Zr_sv_GW. Its charge has a uniform background, and its forces no correction for that. Each run began with a rough one in PBEsol, from neutral atoms, whose mismatch in charge can set off a BRMIX warning there. The form and spin that it starts from were the lowest at this charge in HSE06, in a search of many sites, shapes and spins in our DFT code, on an earlier build, in which this charge is stable for some Fermi levels. That leaves out states whose carrier spreads into the host's bands. Such a search misses a lower form in about 4% of cases. r²SCAN relaxed that start, and moved each light atom (H#1 and Si#2) by ±0.02 Å along three axes. The other force constants began as the perfect supercell's in r²SCAN, with guessed springs for new bonds. Those that a local mode needs were then calculated, by further moves along it, until at least 95% of it lay along calculated moves. That analysis is by our own code. To compare methods, the screened hybrid HSE06 and the GGAs PBEsol and RPBE were each set to relax the defect in that cell, and to move it there along the highest of those modes, up to three (only the highest of a degenerate set), allowing for a small change in their shape. All keep that one lattice. Each method's own would change its values. A stretch's anharmonic levels solve Schrödinger's equation on r²SCAN's curve along that mode alone. That leaves out its coupling to bends, rotation and the neighbours' own motion, which matters most for H between two atoms or in a strong hydrogen bond. There is no dispersion term, spin–orbit coupling, temperature or zero-point expansion of the lattice.", "lab_check": "For modes of H, r²SCAN passed a check against 43 measured lines, mostly stretches, in Si, Ge, III–V and II–VI compounds and oxides. Taking the anharmonic fundamental where one is given, it was 3.3% off on average and 12% at worst, and its changes between defects in one host were 15% off, with the right sign in all 61 that were over 3%. Ten of those stretches have only a harmonic value, which was 5% too high on average. With the same anharmonic shifts, HSE06 was about 4% off (mostly too high), PBEsol 6% (mostly too low) and RPBE 3%. For modes of heavier atoms, r²SCAN passed a check against 45 measured lines in semiconductors, with none in an oxide. It found no mode for one. Its harmonic values of the rest were 2.0% off on average and 9% at worst, and its changes between defects in one host were 8% off, with the right sign in 269 of the 270 that were over 3%. HSE06 was about 2% off, and PBEsol and RPBE 3 to 4% too low. Over both H and heavier atoms, 45 isotope shifts were 4.6% off. Most of the measured lines were read in abstracts, reviews and tables, and no mode in a gap of the host's bands was among them.", "known_error": "In 95 defects in oxides, nitrides and other crystals with wide gaps, a cell of about twice this size changed local modes by 0.5% on average and 2.6% at most, but for one that relaxed otherwise. A 2×2×2 k-mesh changed those of about 120 defects by 0.2% on average and 3% at most. Harder PAW files at 950 eV changed 115 defects' modes by 0.5% on average and 7% at most. Moving every atom changed three defects' by at most 0.2%. A mode near a band's edge can count as local in one cell and not in another, and one can be missed if it's weakly localised, above all in a gap, or if it lies mostly on a displaced neighbour. Under 1,000 cm⁻¹ HSE06's values, which come from its forces, are now and then rough. ", "definitions": "A local mode here lies outside the perfect crystal's phonon bands (over 1% above their top, or in a gap and 2.5% clear of them), and has at least 30% of its kinetic energy on the light atoms and their neighbours. The defect's other atoms may have modes of their own, which are given apart, and only where they were calculated and lie over 2% above the bands. The point group is that of the atoms within about 3 Å of the defect, to 0.05 Å. Modes that it makes degenerate are given as one, at their mean, since the cell's shape and its k-points can split them, and can lower the point group too. Wavenumbers are harmonic unless they're called anharmonic, and are for each element's commonest isotope. Whether a mode shows in infrared absorption or Raman scattering isn't calculated. A light atom's force constants and own wavenumbers are with every other atom held, along its three principal axes, and aren't lines of a spectrum. Its quartiles are those of the wavenumbers among which its kinetic energy along that axis is shared once all atoms move. Inside the host's bands these are rough, since they rest mostly on the perfect crystal's force constants, and are no sharp lines. A small v is a vacancy.", "structure_in_r²SCAN": {"shape": "One H lies between the sites, with 1 O at 0.99 Å. One Si lies 0.86 Å from a 7-fold site of Zr, with 4 O at 1.62 to 1.69 Å. Those two atoms are 2.28 Å apart.", "point_group": "C1", "atoms_Å": {"H#1": "0.000 0.000 0.000", "Si#2": "0.372 1.846 1.292", "O#3": "-0.746 -0.248 -0.596", "O#4": "0.984 2.861 0.182", "O#5": "0.913 2.270 2.783", "O#6": "1.216 0.436 1.129", "O#7": "-1.227 2.247 1.646"}, "largest_force_left_eV/Å": 0.008}, "electrons_in_r²SCAN": {"net_spin_μB": 0, "least_gap_within_one_spin_at_the_k_point_eV": 4.39, "energies_of_other_net_spins_above_it_unrelaxed_eV": {"2 μB": 4.41}}, "top_of_the_host's_phonon_bands_in_r²SCAN": "806 cm⁻¹, from the force constants of a perfect cell of 144 sites. Those lack the long-range field of the longest longitudinal optical waves, which may lie higher, or in a gap. Without that field a gap among the optical bands can also close, and a mode in it then isn't listed.", "local_modes": [{"r²SCAN_wavenumber_cm⁻¹": 3266, "degeneracy": 1, "lies": "305% above the host's phonon bands", "motion": "It mainly stretches O#3–H#1.", "shares_of_its_kinetic_energy": {"H#1": 0.94, "O#3": 0.06}, "moves_for_a_longest_of_1": {"H#1": "0.74 0.29 0.60", "O#3": "-0.05 -0.02 -0.04"}, "changes_of_bonds_with_those_moves": {"H#1–O#3": 1.06}, "isotopes_in_r²SCAN": [{"change": "D in place of H at H#1", "wavenumber_cm⁻¹": 2381, "shift_cm⁻¹": -884.9, "ratio_of_H's_to_D's": 1.372}, {"change": "¹⁸O in place of ¹⁶O at O#3", "wavenumber_cm⁻¹": 3255, "shift_cm⁻¹": -11.0}], "anharmonic_in_r²SCAN": {"fundamental_cm⁻¹": "not given, as the stretch pulls on the neighbours too hard for one coordinate to describe it, which makes its harmonic value rough too", "change_in_O#3–H#1_in_Å_and_energy_in_eV": ["-0.265 2.930", "-0.133 0.478", "0.000 0.000", "0.133 0.228", "0.265 0.632", "0.398 0.976", "0.531 1.190", "0.663 1.323"]}, "by_method_cm⁻¹": {"r²SCAN": 3266, "HSE06": 3362, "PBEsol": 3038, "RPBE": 3172}, "methods'_range_as_%_of_their_mean": 10.1}, {"r²SCAN_wavenumber_cm⁻¹": 1082, "degeneracy": 1, "lies": "34% above the host's phonon bands", "motion": "H#1 moves across its bond to O#3: a bend, or wag.", "shares_of_its_kinetic_energy": {"H#1": 0.94, "O#3": 0.03}, "moves_for_a_longest_of_1": {"H#1": "-0.49 0.84 0.24"}, "isotopes_in_r²SCAN": [{"change": "D in place of H at H#1", "no_value": "It then mixes with other modes, or no longer counts as local."}, {"change": "¹⁸O in place of ¹⁶O at O#3", "wavenumber_cm⁻¹": 1080, "shift_cm⁻¹": -1.7}], "by_method_cm⁻¹": {"r²SCAN": 1082, "HSE06": 1098, "PBEsol": 1070, "RPBE": 1066}, "methods'_range_as_%_of_their_mean": 2.9}, {"r²SCAN_wavenumber_cm⁻¹": 943, "degeneracy": 1, "lies": "17% above the host's phonon bands", "motion": "It mainly stretches O#4–Si#2.", "shares_of_its_kinetic_energy": {"O#4": 0.51, "Si#2": 0.35, "O#5": 0.07}, "moves_for_a_longest_of_1": {"H#1": "-0.37 -0.17 0.50", "Si#2": "-0.13 -0.27 0.55", "O#4": "0.34 0.63 -0.70", "O#5": "-0.13 -0.10 -0.33", "O#7": "0.06 0.00 -0.01"}, "changes_of_bonds_with_those_moves": {"Si#2–O#4": 1.59, "Si#2–O#5": -0.76, "Si#2–O#6": -0.12, "Si#2–O#7": -0.23}, "isotopes_in_r²SCAN": [{"change": "³⁰Si in place of ²⁸Si at Si#2", "wavenumber_cm⁻¹": 932, "shift_cm⁻¹": -10.7}, {"change": "¹⁸O in place of ¹⁶O at O#4", "wavenumber_cm⁻¹": 920, "shift_cm⁻¹": -22.3}], "by_method_cm⁻¹": {"r²SCAN": 943, "HSE06": 953, "PBEsol": 914, "RPBE": 916}, "methods'_range_as_%_of_their_mean": 4.2}, {"r²SCAN_wavenumber_cm⁻¹": 882, "degeneracy": 1, "lies": "9% above the host's phonon bands", "motion": "It mainly stretches O#5–Si#2.", "shares_of_its_kinetic_energy": {"O#5": 0.56, "Si#2": 0.21, "O#4": 0.14, "O#7": 0.04}, "moves_for_a_longest_of_1": {"H#1": "0.24 -0.50 -0.15", "Si#2": "-0.10 -0.33 -0.30", "O#4": "0.19 0.33 -0.33", "O#5": "0.35 0.29 0.89", "O#6": "-0.01 0.05 0.02", "O#7": "-0.25 0.08 0.02"}, "changes_of_bonds_with_those_moves": {"Si#2–O#4": 0.54, "Si#2–O#5": 1.39, "Si#2–O#6": -0.31, "Si#2–O#7": 0.31}, "isotopes_in_r²SCAN": [{"change": "³⁰Si in place of ²⁸Si at Si#2", "wavenumber_cm⁻¹": 877, "shift_cm⁻¹": -5.6}, {"change": "¹⁸O in place of ¹⁶O at O#5", "wavenumber_cm⁻¹": 851, "shift_cm⁻¹": -31.1}]}, {"r²SCAN_wavenumber_cm⁻¹": 869, "degeneracy": 1, "lies": "8% above the host's phonon bands", "motion": "It mainly stretches O#6–Si#2.", "shares_of_its_kinetic_energy": {"O#6": 0.42, "Si#2": 0.39, "O#7": 0.06, "O#5": 0.03}, "moves_for_a_longest_of_1": {"H#1": "0.55 -0.14 -0.57", "Si#2": "-0.53 0.49 0.05", "O#3": "-0.05 -0.03 0.00", "O#4": "0.09 0.11 -0.12", "O#5": "0.10 0.05 0.25", "O#6": "0.45 -0.88 -0.14", "O#7": "0.35 -0.11 -0.03"}, "changes_of_bonds_with_those_moves": {"Si#2–O#4": 0.11, "Si#2–O#5": 0.28, "Si#2–O#6": 1.69, "Si#2–O#7": -1.0}, "isotopes_in_r²SCAN": [{"change": "³⁰Si in place of ²⁸Si at Si#2", "wavenumber_cm⁻¹": 857, "shift_cm⁻¹": -11.5}, {"change": "¹⁸O in place of ¹⁶O at O#6", "wavenumber_cm⁻¹": 850, "shift_cm⁻¹": -18.7}]}, {"r²SCAN_wavenumber_cm⁻¹": 841, "degeneracy": 1, "lies": "4% above the host's phonon bands, but so near them that the longest longitudinal optical waves, which the cell lacks, may reach it", "motion": "H#1 moves across its bond to O#3: a bend, or wag.", "shares_of_its_kinetic_energy": {"H#1": 0.81, "O#3": 0.1}, "moves_for_a_longest_of_1": {"H#1": "0.45 0.48 -0.75", "O#3": "-0.02 -0.04 0.08"}, "isotopes_in_r²SCAN": [{"change": "D in place of H at H#1", "no_value": "It then mixes with other modes, or no longer counts as local."}, {"change": "¹⁸O in place of ¹⁶O at O#3", "wavenumber_cm⁻¹": 836, "shift_cm⁻¹": -4.7}]}], "light_atoms_in_r²SCAN": [{"atom": "H#1", "neighbours_Å": {"O#3": 0.986}, "nearest_N_O_or_F_that_it_faces": "O#6, at 1.72 Å from it and 2.70 Å from O#3, with an angle of 176° at the H", "principal_axes": [{"axis": "-0.74 -0.29 -0.60", "force_constant_eV/Å²": 37.2, "own_wavenumber_cm⁻¹": 3167, "quartiles_cm⁻¹": [3270, 3270, 3270]}, {"axis": "-0.52 0.82 0.24", "force_constant_eV/Å²": 4.14, "own_wavenumber_cm⁻¹": 1057, "quartiles_cm⁻¹": [1080, 1080, 1080]}, {"axis": "-0.42 -0.49 0.76", "force_constant_eV/Å²": 2.35, "own_wavenumber_cm⁻¹": 797, "quartiles_cm⁻¹": [840, 840, 840]}], "harmonic_zero_point_energy_saved_by_D_meV": 89}, {"atom": "Si#2", "neighbours_Å": {"O#4": 1.624, "O#5": 1.642, "O#6": 1.651, "O#7": 1.686}, "principal_axes": [{"axis": "-0.22 -0.11 0.97", "force_constant_eV/Å²": 45.1, "own_wavenumber_cm⁻¹": 662, "quartiles_cm⁻¹": [350, 570, 940]}, {"axis": "-0.60 0.80 -0.05", "force_constant_eV/Å²": 43.9, "own_wavenumber_cm⁻¹": 653, "quartiles_cm⁻¹": [360, 610, 870]}, {"axis": "0.77 0.59 0.25", "force_constant_eV/Å²": 32.5, "own_wavenumber_cm⁻¹": 562, "quartiles_cm⁻¹": [220, 430, 760]}]}], "bonds_by_method_Å": {"H#1–O#3": {"r²SCAN": 0.986, "HSE06": 0.982, "PBEsol": 1.007, "RPBE": 0.994}, "H#1···O#6": {"r²SCAN": 1.715, "HSE06": 1.732, "PBEsol": 1.685, "RPBE": 1.691}, "mean from Si#2 to O#4, O#5, O#6 and O#7": {"r²SCAN": 1.651, "HSE06": 1.646, "PBEsol": 1.663, "RPBE": 1.666}}, "host_crystal": {"primitive_cell_Å": ["5.1534 0.0000 -0.0098", "0.0000 5.2249 0.0000", "-0.8617 0.0000 5.2606"], "supercell_matrices": {"72 sites": [[-1, 1, 1], [-1, -1, 1], [1, 0, 2]]}}, "run_times": ["r²SCAN relaxation, force constants and local modes, in VASP, in the small cell (73 atoms): 5,728 s on 16 vCPUs (AMD EPYC).", "HSE06 relaxation and displacements, in VASP, in the small cell (73 atoms): 4,644 s on 32 vCPUs (Intel Xeon).", "PBEsol relaxation and displacements, in VASP, in the small cell (73 atoms): 399 s on 16 vCPUs (Intel Xeon).", "RPBE relaxation and displacements, in VASP, in the small cell (73 atoms): 691 s on 16 vCPUs (Intel Xeon).", "r²SCAN single point at another spin, in VASP, in the small cell (73 atoms): 144 s on 16 vCPUs (AMD EPYC)."]}